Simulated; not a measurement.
{"property": "segregation of a dopant, solute or vacancy to a planar fault", "host": "ZnTe", "host_structure": "zinc-blende", "fault": "intrinsic stacking fault on (1 1 1)", "guest": "P on a site of Te, at a charge of −1", "series": ["Guests on sites of Te at the intrinsic stacking fault on (1 1 1) in zinc-blende ZnTe"], "definition": "A segregation energy is that of the cell with the guest at a site, less that with it at the reference, 13.7 Å from the fault's middle. A negative one means that the fault binds the guest. The cell has a uniform background of opposite charge, and no free carriers. The record is for this charge alone, which needn't be the stable one. The fault is polar: in r²SCAN an electron's potential energy steps by −0.018 eV across it, as the height rises towards the cation face. So a negative guest lies 0.018 eV higher anywhere below the fault, until free carriers screen the step. Its energies are shifted to count from the crystal on the other side, with the repeated cell's own field taken out. Every method takes r²SCAN's step, so they agree more than they otherwise would.", "method": "r²SCAN, with plane waves and PAW, in a fixed periodic cell of 192 sites, in which the faults lie 28 Å apart and the guest 15.0 Å from its images. The learned potential PET-MAD, which knows no charge, relaxed 20 starts, with the guest or its neighbours pushed off each site. r²SCAN relaxed every atom, from each ideal site, shaken and without symmetry. The plane waves faded out smoothly about a cutoff of 360 eV, with Gaussian smearing of 0.01 eV, and energies are taken to zero width. The k-mesh was 2×2×1, shifted off Γ. The DFT code's search for lower electronic states ran on each final structure, and included magnetic ones. HSE06 and PBEsol repeated the main sites as single points on r²SCAN's structures, at 300 and 300 eV. The structures were scaled by 0.992 for PBEsol, which brings the pure host to that functional's own volume. There is no spin–orbit coupling, and no vibration or temperature. Neighbours are listed out to 3.23 Å, or to 1.22 times the nearest one's distance if that is more.", "known_errors": "No segregation energy has been checked against a measurement. Wider or longer cells moved ten guests' energies by 0.003 eV (3%) on average, and at most by 0.019. A search with about three times the starts, and harder shakes, changed one of 32 cases drawn at random by over 0.01 eV: an interstitial H, by 0.08. None of those guests had a lone pair.", "segregation_energy_on_the_site_nearest_the_fault's_middle_eV": {"r2SCAN": 0.049, "HSE06": 0.042, "PBEsol": 0.048}, "agreement": "The methods agree on the sign. They span 0.007, or 15% of their mean size.", "lowest_site_near_the_fault": {"height_ang": -3.99, "segregation_energy_eV": {"r2SCAN": 0.027, "HSE06": 0.025, "PBEsol": 0.029}}, "sites": [{"height_ang": -0.45, "segregation_energy_eV": {"r2SCAN": 0.049, "HSE06": 0.042, "PBEsol": 0.048}, "r2SCAN": {"without_the_guest": {"stacking": "hexagonal", "neighbours_ang": "3 Zn at 2.651, 1 Zn at 2.656", "bader_charge_e": -0.61}, "neighbours_ang": "4 Zn at 2.325", "move_off_the_site_ang": 0.0, "bader_charge_e": -0.88, "gap_on_a_mesh_that_misses_the_band_edges_eV": 2.33}}, {"height_ang": 3.1, "segregation_energy_eV": {"r2SCAN": 0.032, "HSE06": 0.026, "PBEsol": 0.029}, "r2SCAN": {"without_the_guest": {"stacking": "hexagonal", "neighbours_ang": "3 Zn at 2.649, 1 Zn at 2.655", "bader_charge_e": -0.61}, "neighbours_ang": "3 Zn at 2.323, 1 Zn at 2.328", "move_off_the_site_ang": 0.0, "bader_charge_e": -0.88, "gap_on_a_mesh_that_misses_the_band_edges_eV": 2.33}}, {"height_ang": -3.99, "segregation_energy_eV": {"r2SCAN": 0.027, "HSE06": 0.025, "PBEsol": 0.029}, "r2SCAN": {"without_the_guest": {"stacking": "cubic", "neighbours_ang": "4 Zn at 2.648", "bader_charge_e": -0.61}, "neighbours_ang": "4 Zn at 2.322", "move_off_the_site_ang": 0.0, "bader_charge_e": -0.88, "gap_on_a_mesh_that_misses_the_band_edges_eV": 2.35}}, {"height_ang": -11.05, "segregation_energy_eV": {"r2SCAN": 0.018}, "r2SCAN": {"without_the_guest": {"stacking": "cubic", "neighbours_ang": "4 Zn at 2.648", "bader_charge_e": -0.61}, "neighbours_ang": "4 Zn at 2.321", "move_off_the_site_ang": 0.0, "bader_charge_e": -0.88, "gap_on_a_mesh_that_misses_the_band_edges_eV": 2.38}}, {"height_ang": 13.69, "role": "the reference", "stands_at_eV": 0.0, "r2SCAN": {"without_the_guest": {"stacking": "cubic", "neighbours_ang": "4 Zn at 2.648", "bader_charge_e": -0.61}, "neighbours_ang": "4 Zn at 2.321", "move_off_the_site_ang": 0.0, "bader_charge_e": -0.88, "gap_on_a_mesh_that_misses_the_band_edges_eV": 2.39}}], "clean_fault_r2SCAN": {"energy_mJ_per_m2": 22.3, "expansion_along_the_normal_ang": 0.034, "volume_for_each_site_ang3": 28.61}, "perfect_crystal_r2SCAN": {"space_group": "F-43m (216)", "unstrained_cell_to_which_the_indices_refer": {"a_ang": 6.114, "b_ang": 6.114, "c_ang": 6.114, "alpha": 90.0, "beta": 90.0, "gamma": 90.0}, "bulk_modulus_at_fixed_shape_and_sites_GPa": 50, "unstrained_gap_eV": 1.8}, "structures_r2SCAN": {"about": "The atoms are those nearest the guest, in Å from it, with z along the fault's normal.", "cell_ang": [[12.97, -7.488, 0.0], [0.0, 14.977, 0.0], [0.0, 0.0, 28.275]], "at_a_height_of_-0.45_ang": ["P 0.000 0.000 0.000", "Zn 1.896 1.096 0.776", "Zn 0.000 -2.191 0.775", "Zn -1.897 1.095 0.775", "Zn 0.000 0.001 -2.327", "Te 2.145 3.689 0.003", "Te 4.267 0.013 0.003", "Te -2.123 -3.702 0.003", "Te 2.122 -3.702 0.003", "Te -2.145 3.689 0.003", "Te -4.268 0.013 0.004", "Te 0.000 -2.470 3.486", "Te 2.140 1.236 3.486", "Te -2.139 1.236 3.486", "Te 0.000 -2.448 -3.508", "Te 2.121 1.224 -3.508", "Te -2.120 1.224 -3.508", "Zn 0.000 0.001 4.425"], "at_the_reference": ["P 0.000 0.000 0.000", "Zn -0.001 -0.001 -2.320", "Zn -1.897 -1.095 0.768", "Zn 0.001 2.192 0.767", "Zn 1.899 -1.096 0.765", "Te 2.120 1.225 -3.486", "Te 0.001 2.475 3.467", "Te -2.144 -1.239 3.468", "Te 2.145 -1.239 3.467", "Te -0.001 -2.449 -3.487", "Te -2.121 1.225 -3.487", "Te -2.145 -3.689 0.011", "Te -4.267 -0.013 0.011", "Te -2.123 3.702 0.011", "Te 2.123 3.703 0.011", "Te 4.268 -0.013 0.011", "Te 2.145 -3.690 0.011"]}, "run_times": ["r²SCAN relaxation of the perfect crystal, in the DFT code (2 atoms): 9 s on 8 vCPUs (AMD EPYC).", "r²SCAN relaxation of a fault, with single points of it and of the perfect crystal, in the DFT code, 2 runs (16 to 28 atoms): 59 to 115 s each on 16 vCPUs (AMD EPYC).", "a search of a guest's sites and forms on the learned potential PET-MAD (192 atoms): 67 s on 16 vCPUs (Intel Xeon).", "r²SCAN runs of the wide cell without a guest, in the DFT code, 2 runs (192 atoms): 54 to 347 s each on 16 vCPUs (AMD EPYC 9755, Intel Xeon).", "r²SCAN relaxation and single point of a guest at one site, in the DFT code, 5 runs (192 atoms): 557 to 1,003 s each on 16 vCPUs (AMD EPYC, Intel Xeon).", "HSE06 single points on r²SCAN's structures, in the DFT code (192 atoms): 4,166 s on 32 vCPUs (AMD EPYC 9755).", "PBEsol search for the perfect crystal's volume, in the DFT code (2 atoms): 5 s on 8 vCPUs (AMD EPYC).", "PBEsol single points on r²SCAN's structures, in the DFT code, 4 runs (192 atoms): 194 to 616 s each on 16 vCPUs (AMD EPYC, Intel Xeon 6975P-C, Intel Xeon Platinum 8259CL, Intel Xeon Platinum 8488C)."]}